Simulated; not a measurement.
{"formula": "ZrSb(PO4)3", "space_group": "R3c", "property": "band gap", "method": {"name": "HSE06, without phonons or spin–orbit coupling, but for the values that name the coupling", "program": "dft"}, "notes": ["The change that spin–orbit coupling makes to the gap is from HSE06 made self-consistent with it."], "values": {"band_gap_eV": 4.4, "gap_type": "direct", "valence_top_at": "Γ", "conduction_bottom_at": "Γ", "least_direct_gap_eV": 4.4, "band_gap_with_spin_orbit_eV": 4.4, "least_direct_gap_with_spin_orbit_eV": 4.4}, "structure": {"cell": {"a": 8.722, "c": 22.303}, "sites": [["Zr", "6a", 0, 0, 0.0009], ["Sb", "6a", 0, 0, 0.2173], ["P", "18b", 0.0627, 0.3733, 0.2795], ["O", "18b", 0.0122, 0.1914, 0.5583], ["O", "18b", 0.0592, 0.1956, 0.2725], ["O", "18b", 0.1318, 0.4555, 0.6232], ["O", "18b", 0.1815, 0.4547, 0.336]], "relaxed_in": "r²SCAN", "starting_structure": "a guess, made by putting other elements into another crystal's structure, and relaxing or resizing it with learned potentials"}, "ground_state": {"method": "r²SCAN", "program": "dft", "energy_above_hull_meV_per_atom": 3, "band_gap_eV": 3.27, "band_gap_with_spin_orbit_eV": 3.28, "magnetic_order": "none"}, "notes_on_the_results": {"on_the_method": {"known_error": "In our tests on crystals other than halides to which it gave 4 to 6 eV, HSE06 missed 14 measured band gaps by 0.4 eV on average, nearly always too narrow, and 28 edges of absorption by as much, either way."}}, "run_times": {"this_property": ["HSE06 single point with band energies (34 atoms, 16 k-points, bands at 2 k-points): 51 s on 16 vCPUs (AMD EPYC).", "HSE06 single point (34 atoms, 2×2×2 k-mesh): 15 s on 16 vCPUs (AMD EPYC).", "HSE06+SOC single point (34 atoms, 2×2×2 k-mesh): 97 s on 16 vCPUs (AMD EPYC).", "Together these used 43 vCPU-minutes."]}}